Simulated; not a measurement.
{"step": "CHCH2CH2C* → CCH2CH2C* + H*", "face": "Ir(111)", "method": "r²SCAN+rVV10 single points in two plane-wave PAW programs, our DFT code and VASP 6.6.1 (at 600 eV, mostly on its GW or hard potentials, with real-space projectors and from a rough start in RPBE), on a saddle and the minima on its two sides, as rev-vdW-DF2 made them from a learned potential's path. They share the slab of 96 atoms, the k-mesh and the smearing. Both values are without spin, so that they can be compared. rev-vdW-DF2 found no moment at the saddle, though r²SCAN may have a lower, magnetic state. The minima needn't be the lowest states of the reactants and products, and a star marks what is adsorbed. This tests the programs, and says nothing of the functional's own error.", "bonded": {"before": "C to 3 Ir; C to 2 Ir", "top": "C to 3 Ir (×2); H to 1 Ir", "after": "C to 3 Ir (×2); H to 1 Ir"}, "top_above_the_minimum_before_it_eV": {"our DFT code": -0.04, "VASP": -0.039, "difference": "0.001 eV, of values near zero"}, "top_above_the_minimum_after_it_eV": {"our DFT code": 0.643, "VASP": 0.644, "difference": "0.001 eV, 0.2% of their mean size"}, "run_times": ["r²SCAN+rVV10 single point on a slab in our DFT code, with a search for lower electronic states, 3 runs (105 atoms): 232 to 353 s each on 16 vCPUs (AMD EPYC)."]}